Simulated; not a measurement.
{"reaction": "Pt(CH3)3Cp + AlH3 → PtH(CH3)3 + AlH2Cp", "what": "Exchange of ligands in the gas: Cp on Pt changes places with H on the Al of AlH3.", "abbreviations": {"Cp": "cyclopentadienyl, C5H5"}, "about": "One reaction of two uncharged molecules in the gas. The first is a precursor for atomic layer or chemical vapour deposition, a fragment of one or the product of its earlier exchanges, and the other a co-reactant, etchant, by-product or radical that it may meet. Such reactions run where doses overlap, and are only analogues of those on a surface. The reaction was listed by rule, so the same pair may react faster in another way, and its molecules may never have been made. Each is taken as a monomer, though some, such as BH3 and many of Al's, dimerise. Formulas show which atoms are joined, and no multiple bonds.", "method": {"program": "PySCF 2.15.1, in Gaussian basis sets with density fitting. Elements beyond Kr have scalar-relativistic core potentials, and lighter ones no relativity.", "search": "The learned potential OrbMol-v2 searched each molecule's shapes, conformers and spins. It sought the path from random guesses with the bonds half made, and by drawing the free molecules together, and followed each saddle down on both sides. Isomers of one complex are taken to interconvert freely.", "structures": "The lowest few forms of each molecule and the lowest path's saddles were relaxed in ωB97X-D3(BJ), in def2-TZVP with def2-SVP on C and H. So were that path's intermediates, and the reactants' complex and the deepest one where the potential binds them by over 34 kJ/mol, in one whole spin. That functional also gave the harmonic vibrations (by finite differences), the dipoles, the Mayer bond orders and the Hirshfeld charges, whose free atoms are spherical, spin-restricted Hartree–Fock ones.", "energies": "Single points on those structures in def2-TZVPD, with no counterpoise correction. ωB97M-V is the main method, and each molecule has the spin that is lowest in it. Open shells are unrestricted, and so is a singlet saddle, pair's complex or molecule with a partly filled d shell, where ωB97X-D3(BJ) finds that lower. Those states were tested for stability only in that functional, from which the others start. The d⁰ molecules of Cr, Ru and Os were tested too, unless a doubt says otherwise, but are taken as open shells only where all four functionals prefer that by 8 kJ/mol or more, since exact exchange favours it. Other singlet molecules are restricted and untested. r²SCAN has no exact exchange, and usually puts barriers too low. Spin–orbit coupling is left out, but for the levels of free O, OH and halogen atoms, which are from separate first-order PBE0 runs in our DFT code.", "thermal_terms": "Ideal gases at 1 bar, of rigid rotors with unscaled harmonic vibrations, each in one conformer. The entropy of modes under about 100 cm⁻¹ is damped by Grimme's formula. All the methods share these terms.", "rates": "Transition-state theory from the free reactants over each saddle, with Eckart's tunnelling. That is in series with their meeting, as hard spheres 5 Å across, and with the products' parting, by detailed balance with such a meeting (or for a single product, with its falling apart at kT/h). They're forward rates, in the limit of high pressure, with any complex in a steady state. An error of 10 kJ/mol changes one eightfold at 300 °C. The shared entropies' error can be tenfold too, and isn't in the spread."}, "known_errors": ["Against measurements on small molecules, ωB97M-V missed three of our five marks. Its reaction enthalpies are off by 7 kJ/mol on average (8%) in 27 cases with no transition metal, which passed, and by 20 (24%) in 14 with one, which missed. Its 16 rates of abstraction are off threefold on average, which passed. Its 12 other rates are off twentyfold, and their changes between like cases by 106%, which missed. The worst are its only two of transition metals: Ti(NMe2)4 with NH3 is ten million times too slow, for no known reason, and Fe(CO)4 with H2, which changes spin, 20,000 times too fast. Its 20 activation energies are off by 7 kJ/mol (42%), which missed. In that order CCSD(T), which lacks that Ti case, is off by 6%, 16%, elevenfold, eightfold and 21%. Four more cases have no calculated rate. Nearly all the rates are of silanes and germanes, and none is of Mo, W, Ru, Rh or Ir, nor of an exchange between centres, a silylation, an addition to an oxo or a transfer of O.", "In 47 random cases with a rate, most of them small, a separate search from other random starts gave one over ten times higher in 1 (2%), by 300,000 times, and over ten times lower in 2.", "DFT refines only the potential's lowest saddle for a stage, unless that fails. "], "molecules": {"Pt(CH3)3Cp": {"spin": "singlet", "reacting_bonds": ["Pt–C 2.32 Å, order 0.29; summed over that group's 5 donor atoms, 1.37"], "charges_e": ["Pt +0.49"], "dipole_D": 1.34, "symmetry_number": 1}, "AlH3": {"spin": "singlet", "reacting_bonds": ["Al–H 1.59 Å, order 0.95"], "charges_e": ["Al +0.49"], "dipole_D": 0.0, "symmetry_number": 6}, "PtH(CH3)3": {"spin": "singlet", "reacting_bonds": ["Pt–H 1.64 Å, order 0.82"], "charges_e": ["Pt +0.46"], "dipole_D": 0.55, "symmetry_number": 1}, "AlH2Cp": {"spin": "singlet", "reacting_bonds": ["Al–C 2.23 Å, order 0.35; summed over that group's 5 donor atoms, 1.88"], "charges_e": ["Al +0.40"], "dipole_D": 1.88, "symmetry_number": 1}}, "reaction_enthalpy_at_298_K_kJ_mol": {"ωB97M-V": 87.4, "PBE0-D3(BJ)": 76.1, "r²SCAN-D4": 69.9, "range": "17.5 kJ/mol, 22% of their mean size", "signs": "agree"}, "of_which_zero_point_kJ_mol": 1.3, "reaction_entropy_at_298_K_J_mol_K": 41.5, "ωB97M-V_reaction_free_energy_at_1_bar_kJ_mol": {"100 °C": 71.7, "200 °C": 67.3, "300 °C": 62.8, "400 °C": 58.4}, "paths": [{"whole_spin": "singlet", "tries": 64, "path": "The lowest found. A lower one may exist.", "stages": [{"saddle_between": "the reactants' complex and an intermediate with both the old and the new bonds, by descents in DFT", "imaginary_mode_cm-1": "200i", "enthalpy_over_the_free_reactants_at_298_K_kJ_mol": {"ωB97M-V": 8.1, "PW6B95-D3(BJ)": -3.6, "PBE0-D3(BJ)": -2.1, "r²SCAN-D4": -8.0, "range": "16.1 kJ/mol, of values near zero", "signs": "differ"}, "of_which_zero_point_kJ_mol": 8.9, "entropy_at_298_K_J_mol_K": -164.0, "parting": ["Pt–C 2.32 Å, order 0.26; summed over that group's 5 donor atoms, 0.99", "Al–H 1.59 Å, order 0.83"], "forming": ["Pt–H 2.68 Å, order 0.10", "Al–C 2.33 Å, order 0.31; summed over that group's 5 donor atoms, 0.36"], "charge_on_the_first_reactants_atoms_e": 0.27, "structure_Å": "Pt 0.00 0.00 0.00; C 1.09 1.34 1.08; H 1.82 1.88 0.46; H 1.62 0.82 1.90; H 0.37 2.05 1.51; C 0.79 0.83 -1.66; H 1.88 0.89 -1.59; H 0.51 0.21 -2.53; H 0.38 1.84 -1.78; C 1.68 -1.15 0.06; H 1.63 -1.78 0.96; H 2.60 -0.56 0.08; H 1.68 -1.79 -0.84; C -2.15 -1.61 0.36; H -2.13 -2.62 0.77; C -2.49 -0.43 1.07; H -3.12 -0.41 1.97; C -2.37 0.69 0.16; H -2.63 1.72 0.39; C -2.03 0.17 -1.10; H -1.94 0.75 -2.02; C -1.81 -1.25 -0.97; H -1.56 -1.93 -1.78; Al -1.15 -0.55 2.98; H 0.26 -1.06 2.45; H -2.03 -1.68 3.70; H -1.28 0.96 3.47"}, {"no_saddle_in_DFT": "On the potential the free products can fall together into an intermediate with both the old and the new bonds with no barrier. ωB97X-D3(BJ) single points at 24 places on that approach, from -14 to -248 kJ/mol over those molecules in their lowest spins, rise by 8 kJ/mol, so there may be a barrier of up to about that, but a search from their top found no saddle of this reaction."}], "lowest_complexes_found": [{"what": "the products' complex", "enthalpy_over_the_free_reactants_at_298_K_kJ_mol": {"ωB97M-V": -134.9, "PW6B95-D3(BJ)": -135.9, "PBE0-D3(BJ)": -150.2, "r²SCAN-D4": -156.8, "range": "21.9 kJ/mol, 15% of their mean size", "signs": "agree"}, "entropy_at_298_K_J_mol_K": -161.6, "parting": ["Pt–C 2.51 Å, order 0.26; summed over that group's 5 donor atoms, 0.47", "Al–H 3.67 Å, order 0.00"], "forming": ["Pt–H 1.54 Å, order 0.85", "Al–C 2.05 Å, order 0.72; summed over that group's 5 donor atoms, 1.02"], "other_bonds_between_the_two": ["Pt–Al 2.46 Å, order 0.40", "Pt–H 1.74 Å, order 0.43", "C–Al 2.06 Å, order 0.82"], "charge_on_the_first_reactants_atoms_e": -0.05}, {"what": "an intermediate with both the old and the new bonds", "enthalpy_over_the_free_reactants_at_298_K_kJ_mol": {"ωB97M-V": -120.8, "PW6B95-D3(BJ)": -126.2, "PBE0-D3(BJ)": -139.6, "r²SCAN-D4": -146.8, "range": "26.0 kJ/mol, 19% of their mean size", "signs": "agree"}, "entropy_at_298_K_J_mol_K": -172.8, "parting": ["Pt–C 2.63 Å, order 0.18; summed over that group's 5 donor atoms, 0.37", "Al–H 1.79 Å, order 0.47"], "forming": ["Pt–H 1.77 Å, order 0.42", "Al–C 2.03 Å, order 0.74; summed over that group's 5 donor atoms, 1.09"], "other_bonds_between_the_two": ["Pt–Al 2.43 Å, order 0.51", "Pt–H 1.78 Å, order 0.40"], "charge_on_the_first_reactants_atoms_e": -0.01}]}], "rates": {"°C": [100, 200, 300, 400], "log10_rate_constant_cm3_per_molecule_and_s": {"ωB97M-V": [-19.6, -17.0, -15.6, -15.2], "PBE0-D3(BJ)": [-18.0, -15.7, -14.6, -14.4], "r²SCAN-D4": [-17.2, -15.1, -14.1, -13.9], "range": [2.4, 1.9, 1.5, 1.3]}, "ωB97M-V_log10_chance_per_collision": [-10.2, -7.6, -6.3, -5.9], "ωB97M-V_limited_at_300_°C_by": "a saddle", "ωB97M-V_tunnelling_factor_at_the_highest_saddle": [1.0, 1.0, 1.0, 1.0]}, "doubts": ["Some of these results are doubtful; see the notes after them."], "notes_on_the_results": {"doubts": ["PtH(CH3)3 didn't converge in PW6B95-D3(BJ).", "In ωB97X-D3(BJ) PtH(CH3)3 has a singlet form at least 114 kJ/mol lower, in which a new C–H bond has formed, so it may not last.", "A stage of the singlet path has no saddle in DFT, and its rate takes that stage to be no bottleneck.", "At 100 °C and 1 bar a complex's free energy in ωB97M-V is 75 kJ/mol under both the free reactants' and the products'. So once collisions have cooled it the pair can be held there, and the products may come far more slowly than this rate, which counts only free reactants."]}, "run_times": ["search over shapes, conformers and spins, with the learned potential OrbMol-v2, 4 runs (4 to 23 atoms): 13 to 211 s each on 4 vCPUs (AMD EPYC, Intel Xeon).", "ωB97X-D3(BJ) relaxations and vibrations, and single points in four functionals, in PySCF, 2 runs (14 to 23 atoms): 1,441 to 1,538 s each on 8 vCPUs (AMD EPYC).", "ωB97X-D3(BJ) relaxations and vibrations, and single points in four functionals, in PySCF, 2 runs (4 to 13 atoms): 15 to 369 s each on 4 vCPUs (AMD EPYC, Intel Xeon).", "search for a reaction's path, with the learned potential OrbMol-v2 (27 atoms): 1,306 s on 16 vCPUs (AMD EPYC).", "ωB97X-D3(BJ) saddle search and vibrations, and single points in four functionals, in PySCF (27 atoms): 4,871 s on 8 vCPUs (AMD EPYC).", "ωB97X-D3(BJ) single points along a path, and a saddle search from its top, in PySCF (27 atoms): 10,055 s on 8 vCPUs (AMD EPYC).", "ωB97X-D3(BJ) relaxation of a complex, its vibrations, and single points in four functionals, in PySCF, 2 runs (27 atoms): 3,322 to 3,890 s each on 8 vCPUs (AMD EPYC).", "ωB97X-D3(BJ) relaxations and vibrations, and single points in four functionals, in PySCF (14 atoms): 176 s on 16 vCPUs (AMD EPYC)."]}